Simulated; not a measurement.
{"material": "P-43m Cu₃VS₄(110) on F-43m CdSe(110)", "family": "junctions of semiconductors and insulators", "design": {"substrate": "CdSe F-43m", "film": "Cu3VS4", "fit": 1}, "method": "One abrupt interface between two stoichiometric slabs in vacuum, at 0 K, with the film strained to the substrate. Indices are on the axes of each space group's standard setting. Each crystal was relaxed beforehand in r²SCAN+rVV10 in VASP. The learned potential PET-MAD ranked its faces and endings, and with D3 chose the arrangement, and but for magnetic metals and some other magnets set the film's thinning and inner displacements and each slab's far face, which DFT holds as they are. r²SCAN+rVV10 in our DFT code (PAW, 480 eV, dipole correction) relaxed up to 6 Å on each side of the interface, and the same atoms of each slab alone, for up to three pairs of endings. The values are those of the pair with the highest work of separation less the cost of its two cuts, which is the potential's less what the bare slabs gain in DFT. That pair's bare film is then compared, by its shape, with a table, made once beforehand, of the substrates that this library's calculations relaxed for the same cut of its face. Here the most like of them lies clearly above the lowest in a cell that tiles this one, of those with no more paired anions. So the film is also started from that lowest slab, strained to fit, and relaxed and run in the same way as the search's. It ends 0.21 J/m² lower, so the work of separation, the film's bare levels and the dipole are that film's. The field that carries the film's band edges to the interface in the joined cell is still fitted with the search's own film. Band edges are those of the unstrained bulk crystals in HSE06, plus any spin–orbit shift, lined up by the atoms' potentials in each slab's middle, and followed to the interface along any field there. The spin–orbit shifts of CdSe and Cu₃VS₄ are from r²SCAN in VASP.", "check_against_measurements": {"summary": "The valence offsets were compared with published measurements on 103 pairs, whatever face was measured, and the conduction offsets on 40, many of them derived from measured gaps. They were 0.91 and 0.93 eV off (root mean square). Half of the valence offsets were within 0.38 eV, but 19 missed by over 1 eV, and the worst by 3.9 eV. Sorted afterwards, those with a face that is said to be made neutral by a partly filled plane, or with a warning of a field, did no better than predicting no change, and those with a gap of over 6 eV were about 1.2 eV off. The work and the dipole are unchecked. About a fifth of the library was added after this comparison: most of its magnets, ordered alloys and semimetals, every crystal of over 24 atoms, and those with Pr, Nd or a noble gas.", "properties": {"valence offset": {"bar": "missed, with a mean error in a change of 0.92 eV, against a bar of 0.35 and 1.76 for predicting no change", "least_change_taken_as_resolved": "0.95 eV"}, "conduction offset": {"bar": "missed, with a mean error in a change of 0.70 eV, against a bar of 0.35 and 1.42 for predicting no change", "least_change_taken_as_resolved": "0.95 eV"}}}, "known_limit": "Our DFT code often warns that a k-mesh, which is shifted off Γ, lacks the crystal's symmetry. For 107 bulk crystals with that warning, the HSE06 gaps were within 0.1 eV of VASP's. Its effect on the slabs is untested.", "warnings": ["Nothing tests how far the two crystals would react in time, or whether this interface could be grown. Other faces, endings or oxygen contents can give very different values."], "caution": "Some of these results are doubtful; see the notes after them.", "substrate": {"formula": "CdSe", "space_group": "F-43m", "lattice_lengths_A": [6.111, 6.111, 6.111], "face": "(110)", "cells_in_the_ending": 1, "outer_planes_before_relaxing": "CdSe, CdSe at 2.2 Å", "on_the_relaxed_bare_face": "each element's outermost atom lies at a depth of 0.0 Å for Se and 0.7 Å for Cd", "hse06_gap_eV": 1.39, "r2scan_rvv10_gap_without_spin_orbit_coupling_eV": 1.01, "spin_orbit_coupling_included": true, "bare_ionisation_energy_eV": 6.18, "bare_electron_affinity_eV": 4.79}, "film": {"formula": "Cu3VS4", "space_group": "P-43m", "lattice_lengths_A": [5.342, 5.342, 5.342], "face": "(110)", "cells_in_the_ending": 1, "outer_planes_before_relaxing": "CuS, CuVS₂ at 1.9 Å (the cut goes through a plane of Cu₂S₂, and leaves it partly filled, with CuS)", "on_the_relaxed_bare_face": "each element's outermost atom lies at a depth of 0.0 Å for S, 1.7 Å for V and 1.7 Å for Cu", "note": "The lattice lengths are the unstrained crystal's, and the bare levels the strained film's.", "hse06_gap_eV": 2.0, "r2scan_rvv10_gap_without_spin_orbit_coupling_eV": 1.19, "spin_orbit_coupling_included": true, "bare_ionisation_energy_eV": 7.13, "bare_electron_affinity_eV": 5.13}, "fit": "2 cells of Cu₃VS₄(110) on 3 of CdSe(110), with [1-10] along [1-1-2], in 79.2 Å² and 162 atoms; the film is strained by −0.9% and −0.9% in the plane and +0.9% along its normal", "values": {"valence_offset_eV": 0.37, "conduction_offset_eV": 0.98, "work_of_separation_J_per_m2": 0.51, "shortest_distance_across_A": 2.28, "interface_dipole_eV": 1.31, "alignment": "staggered (type II), with the lower conduction edge in CdSe and the higher valence edge in Cu₃VS₄"}, "standard_errors": {}, "definitions": {"valence_offset_eV": "The film's valence edge less the substrate's.", "conduction_offset_eV": "The film's conduction edge less the substrate's.", "work_of_separation_J_per_m2": "The energy to part the interface into two relaxed slabs, with the film still strained.", "shortest_distance_across_A": "The shortest distance between an atom of the substrate and one of the film.", "interface_dipole_eV": "How far joining raises the film's levels against the substrate's, from where a common vacuum level puts them."}, "search": ["the learned potential PET-MAD, with D3's dispersion, relaxed 32 placings, and has a work of separation of 0.74 J/m² for this one, against its own bare slabs", "CdSe ends, before relaxing and in one cell of its face, in CdSe, CdSe at 2.2 Å", "Cu₃VS₄ ends, before relaxing and in one cell of its face, in CuS, CuVS₂ at 1.9 Å (the cut goes through a plane of Cu₂S₂, and leaves it partly filled, with CuS)"], "other_endings": [], "bonding": "shortest distance across 2.28 Å (Cu–Se, the film's atom first); contacts within 1.17 times their covalent radii and 0.7 Å of both atoms' shortest: Cu–Se 2.5 per nm² at 2.28–2.37 Å, S–Cd 2.5 per nm² at 2.65–2.69 Å, Cu–Cd 1.3 per nm² at 2.86 Å", "structure": {"cell_A": [[4.321, 6.111, 0.0], [-8.642, 6.111, 0.0], [0.0, 0.0, 60.48]], "symbols": "Cd Se Cd Se Cd Se Cd Se Cd Se Cd Se Cd Se Cd Se Cd Se Cd Se Cd Se Cd Se Cd Se Cd Se Cd Se Cd Se Cd Se Cd Se Cd Se Cd Se Cd Se Cd Se Cd Se Cd Se Cd Se Cd Se Cd Se Cd Se Cd Se Cd Se Cd Se Cd Se Cd Se Cu S Cu V S S S Cu Cu S Cu V S S S Cu Cu S Cu V S S S Cu Cu S Cu V S S S Cu Cu S Cu V S S S Cu Cu S Cu V S S S Cu Cu S Cu V S S S Cu Cu S Cu V S S S Cu Cu S Cu V S S S Cu Cu S Cu V S S S Cu Cu S Cu V S S S Cu Cu S Cu V S S S Cu", "substrate_atoms": 66, "positions_from_the_learned_potential_A": [[-4.32, 6.59, 7.9], [-2.15, 7.8, 7.17], [-2.16, 9.18, 9.39], [-4.32, 10.71, 9.56], [-4.32, 6.15, 11.72], [-2.16, 7.68, 11.63], [-2.16, 9.17, 13.83], [-4.32, 10.69, 13.83], [-4.32, 6.11, 15.99], [-2.16, 7.64, 15.99], [-2.16, 9.17, 18.15], [-4.32, 10.69, 18.15], [-4.32, 6.11, 20.31], [-2.16, 7.64, 20.31], [-2.16, 9.17, 22.47], [-4.32, 10.69, 22.47], [-4.39, 6.12, 24.6], [-2.2, 7.6, 24.6], [-2.34, 9.07, 26.8], [-4.29, 10.87, 26.94], [-4.63, 5.72, 28.98], [-2.37, 7.1, 28.59], [0.0, 0.48, 7.9], [-6.48, 7.8, 7.17], [2.17, 3.07, 9.39], [0.0, 4.6, 9.56], [0.01, 0.04, 11.72], [-6.48, 7.68, 11.63], [2.16, 3.06, 13.83], [-0.0, 4.58, 13.83], [0.0, 0.0, 15.99], [-6.48, 7.64, 15.99], [2.16, 3.06, 18.15], [-0.0, 4.58, 18.15], [-0.0, 0.0, 20.31], [-6.48, 7.64, 20.31], [2.16, 3.06, 22.47], [-0.0, 4.58, 22.47], [-8.62, 6.1, 24.64], [-6.49, 7.7, 24.69], [-6.3, 9.15, 26.91], [0.16, 4.56, 26.69], [-0.14, 0.57, 28.85], [-6.35, 7.74, 29.18], [0.0, 6.59, 7.9], [-2.15, 1.69, 7.17], [-2.16, 3.07, 9.39], [-4.32, 4.6, 9.56], [0.01, 6.15, 11.72], [-2.16, 1.57, 11.63], [-2.16, 3.06, 13.83], [-4.32, 4.58, 13.83], [0.0, 6.11, 15.99], [2.16, 7.64, 15.99], [-2.16, 3.06, 18.15], [-4.32, 4.58, 18.15], [0.0, 6.11, 20.31], [-2.16, 1.53, 20.31], [-2.16, 3.06, 22.47], [-4.32, 4.58, 22.47], [0.03, 6.16, 24.57], [-2.13, 1.55, 24.62], [-2.15, 3.25, 26.66], [-4.51, 4.48, 26.68], [0.25, 6.55, 28.31], [-2.24, 2.1, 28.96], [-3.55, 3.77, 52.94], [-3.31, 5.89, 53.31], [-0.07, 3.71, 51.51], [-2.2, 5.27, 51.49], [-2.23, 2.98, 51.4], [-0.18, 5.99, 51.53], [-3.23, 6.02, 49.69], [-1.08, 6.76, 49.59], [-3.3, 3.75, 49.55], [-1.09, 9.04, 49.46], [2.1, 6.79, 47.66], [-0.06, 8.31, 47.65], [-0.06, 6.11, 47.65], [-2.3, 2.95, 47.66], [-1.09, 9.05, 45.85], [-3.28, 3.72, 45.75], [-1.13, 6.78, 45.75], [-3.25, 5.99, 45.65], [-0.06, 3.74, 43.85], [-2.22, 5.26, 43.85], [-2.22, 3.05, 43.84], [-0.14, 6.0, 43.85], [-3.25, 5.99, 42.04], [-1.12, 6.77, 41.94], [-3.29, 3.72, 41.94], [-1.09, 9.04, 41.84], [2.1, 6.79, 40.04], [-0.06, 8.31, 40.04], [-0.06, 6.11, 40.03], [-2.3, 2.95, 40.04], [-1.09, 9.05, 38.23], [-3.28, 3.72, 38.13], [-1.13, 6.78, 38.13], [-3.25, 5.99, 38.03], [0.0, 3.81, 36.23], [-2.19, 5.3, 36.23], [-2.15, 3.09, 36.29], [-0.13, 6.08, 36.17], [-3.24, 5.98, 34.42], [-1.17, 6.9, 34.24], [-3.16, 3.69, 34.41], [-1.03, 9.19, 34.26], [1.87, 6.62, 32.39], [0.06, 8.6, 32.43], [-0.39, 6.43, 32.11], [-2.16, 2.8, 32.58], [-5.02, 3.72, 30.75], [-1.29, 7.7, 30.49], [-7.88, 6.82, 52.94], [1.01, 2.84, 53.31], [-4.39, 6.76, 51.51], [-6.52, 8.32, 51.49], [-6.55, 6.04, 51.4], [-4.5, 9.04, 51.53], [1.09, 2.96, 49.69], [-5.4, 9.82, 49.59], [-7.62, 6.81, 49.55], [3.23, 5.99, 49.46], [-2.22, 9.85, 47.66], [-4.38, 11.37, 47.65], [-4.39, 9.16, 47.65], [-6.63, 6.0, 47.66], [3.23, 5.99, 45.85], [-7.61, 6.77, 45.75], [-5.45, 9.83, 45.75], [1.07, 2.93, 45.65], [-4.38, 6.79, 43.85], [-6.54, 8.31, 43.85], [-6.55, 6.11, 43.84], [-4.47, 9.06, 43.85], [1.07, 2.94, 42.04], [-5.44, 9.83, 41.94], [-7.61, 6.78, 41.94], [3.23, 5.99, 41.84], [-2.22, 9.85, 40.04], [-4.38, 11.37, 40.04], [-4.39, 9.16, 40.03], [-6.63, 6.0, 40.04], [3.23, 5.99, 38.23], [-7.61, 6.77, 38.13], [-5.45, 9.83, 38.13], [1.07, 2.93, 38.03], [-4.43, 6.7, 36.22], [-6.58, 8.26, 36.23], [-6.62, 6.06, 36.2], [-4.48, 8.98, 36.26], [1.04, 2.89, 34.42], [-5.43, 9.69, 34.35], [-7.79, 6.73, 34.31], [3.06, 5.84, 34.2], [-2.15, 10.08, 32.47], [-4.55, 11.2, 32.4], [-4.2, 9.0, 32.55], [-7.0, 6.15, 32.26], [2.76, 5.34, 30.66], [-5.58, 9.24, 30.82]], "relaxed_positions_A": [[-4.32, 6.59, 7.9], [-2.15, 7.8, 7.17], [-2.16, 9.18, 9.39], [-4.32, 10.71, 9.56], [-4.32, 6.15, 11.72], [-2.16, 7.68, 11.63], [-2.16, 9.17, 13.83], [-4.32, 10.69, 13.83], [-4.32, 6.11, 15.99], [-2.16, 7.64, 15.99], [-2.16, 9.17, 18.15], [-4.32, 10.69, 18.15], [-4.32, 6.11, 20.31], [-2.16, 7.64, 20.31], [-2.16, 9.17, 22.47], [-4.32, 10.69, 22.47], [-4.39, 6.12, 24.61], [-2.2, 7.6, 24.59], [-2.34, 9.05, 26.82], [-4.28, 10.86, 26.95], [-4.63, 5.69, 29.01], [-2.36, 7.05, 28.56], [0.0, 0.48, 7.9], [-6.48, 7.8, 7.17], [2.17, 3.07, 9.39], [0.0, 4.6, 9.56], [0.01, 0.04, 11.72], [-6.48, 7.68, 11.63], [2.16, 3.06, 13.83], [0.0, 4.58, 13.83], [0.0, 0.0, 15.99], [-6.48, 7.64, 15.99], [2.16, 3.06, 18.15], [0.0, 4.58, 18.15], [0.0, 0.0, 20.31], [-6.48, 7.64, 20.31], [2.16, 3.06, 22.47], [0.0, 4.58, 22.47], [-8.61, 6.09, 24.65], [-6.49, 7.7, 24.68], [-6.3, 9.15, 26.92], [0.17, 4.56, 26.69], [-0.11, 0.57, 28.86], [-6.33, 7.73, 29.18], [0.0, 6.59, 7.9], [-2.15, 1.69, 7.17], [-2.16, 3.07, 9.39], [-4.32, 4.6, 9.56], [0.01, 6.15, 11.72], [-2.16, 1.57, 11.63], [-2.16, 3.06, 13.83], [-4.32, 4.58, 13.83], [0.0, 6.11, 15.99], [2.16, 7.64, 15.99], [-2.16, 3.06, 18.15], [-4.32, 4.58, 18.15], [0.0, 6.11, 20.31], [-2.16, 1.53, 20.31], [-2.16, 3.06, 22.47], [-4.32, 4.58, 22.47], [0.03, 6.16, 24.58], [-2.12, 1.55, 24.61], [-2.15, 3.26, 26.65], [-4.51, 4.47, 26.67], [0.28, 6.53, 28.36], [-2.21, 2.1, 28.95], [-3.56, 3.78, 52.93], [-3.32, 5.9, 53.3], [-0.07, 3.71, 51.5], [-2.21, 5.28, 51.49], [-2.24, 2.99, 51.39], [-0.19, 5.99, 51.52], [-3.24, 6.03, 49.68], [-1.09, 6.77, 49.58], [-3.3, 3.76, 49.54], [-1.1, 9.05, 49.45], [2.1, 6.8, 47.65], [-0.07, 8.32, 47.65], [-0.07, 6.11, 47.64], [-2.31, 2.96, 47.65], [-1.1, 9.05, 45.84], [-3.29, 3.73, 45.74], [-1.13, 6.79, 45.74], [-3.26, 6.0, 45.64], [-0.06, 3.74, 43.84], [-2.23, 5.27, 43.84], [-2.23, 3.06, 43.83], [-0.15, 6.01, 43.84], [-3.26, 6.0, 42.03], [-1.13, 6.78, 41.93], [-3.3, 3.73, 41.93], [-1.1, 9.05, 41.83], [2.1, 6.8, 40.03], [-0.07, 8.32, 40.03], [-0.07, 6.11, 40.03], [-2.31, 2.96, 40.03], [-1.1, 9.05, 38.22], [-3.29, 3.73, 38.12], [-1.13, 6.79, 38.12], [-3.26, 6.0, 38.02], [-0.0, 3.82, 36.22], [-2.2, 5.3, 36.22], [-2.15, 3.08, 36.28], [-0.14, 6.08, 36.17], [-3.25, 5.99, 34.42], [-1.19, 6.92, 34.26], [-3.16, 3.69, 34.39], [-1.02, 9.19, 34.27], [1.89, 6.64, 32.37], [0.04, 8.6, 32.42], [-0.39, 6.43, 32.13], [-2.17, 2.82, 32.56], [-5.08, 3.67, 30.72], [-1.28, 7.64, 30.48], [-7.88, 6.83, 52.93], [1.0, 2.85, 53.3], [-4.39, 6.77, 51.5], [-6.53, 8.33, 51.49], [-6.56, 6.04, 51.39], [-4.51, 9.05, 51.52], [1.08, 2.97, 49.68], [-5.41, 9.82, 49.58], [-7.62, 6.82, 49.54], [3.22, 5.99, 49.45], [-2.22, 9.86, 47.65], [-4.39, 11.38, 47.65], [-4.39, 9.17, 47.64], [-6.63, 6.01, 47.65], [3.22, 6.0, 45.84], [-7.61, 6.78, 45.74], [-5.46, 9.84, 45.74], [1.06, 2.94, 45.64], [-4.39, 6.8, 43.84], [-6.55, 8.32, 43.84], [-6.55, 6.11, 43.83], [-4.47, 9.07, 43.84], [1.06, 2.94, 42.03], [-5.45, 9.84, 41.93], [-7.62, 6.79, 41.93], [3.22, 6.0, 41.83], [-2.22, 9.86, 40.03], [-4.39, 11.38, 40.03], [-4.39, 9.17, 40.03], [-6.63, 6.01, 40.03], [3.22, 6.0, 38.22], [-7.61, 6.78, 38.12], [-5.46, 9.84, 38.12], [1.06, 2.94, 38.02], [-4.44, 6.71, 36.22], [-6.58, 8.27, 36.22], [-6.62, 6.07, 36.2], [-4.49, 8.99, 36.25], [1.03, 2.89, 34.42], [-5.43, 9.7, 34.34], [-7.81, 6.74, 34.32], [3.05, 5.85, 34.2], [-2.15, 10.08, 32.48], [-4.55, 11.2, 32.4], [-4.22, 9.0, 32.54], [-6.98, 6.13, 32.3], [2.78, 5.36, 30.65], [-5.56, 9.27, 30.8]], "largest_force_eV_per_A": 0.03}, "notes_on_the_results": {"warnings": ["Cu₃VS₄'s bare levels, and so the dipole, are those of its partly filled plane, and may be far from a real surface's. So may the line-up, where the crystals hardly bond.", "Alone, the slab of Cu₃VS₄ has rearranged, moving an atom of Cu by 4.0 Å. Its bare levels are that slab's, and the work is measured against it.", "The joined cell is the search's own, and wasn't started again from the lower bare film, so it may not be the lowest. A lower one would have a higher work, and could have another line-up and dipole.", "The comparison with measurements had each search's own bare slabs and joined cell, so it doesn't test a work that is found this way."]}, "run_times": ["structure search with the learned potential PET-MAD and D3 (162 atoms): 307 s on 16 vCPUs (AMD EPYC).", "r²SCAN+rVV10 potentials and edges of a bulk crystal in our DFT code, 2 runs (2 to 8 atoms): 6 to 8 s each on 16 vCPUs (AMD EPYC, Intel Xeon).", "HSE06 band edges of a bulk crystal in our DFT code, 2 runs (2 to 8 atoms): 11 to 13 s each on 16 vCPUs (AMD EPYC, Intel Xeon).", "r²SCAN+rVV10 relaxation of a slab in our DFT code, 3 runs (66 to 162 atoms): 57 to 365 s each on 16 vCPUs (Intel Xeon).", "r²SCAN+rVV10 single point of a slab in our DFT code, 3 runs (66 to 162 atoms): 97 to 296 s each on 16 vCPUs (AMD EPYC, Intel Xeon).", "r²SCAN+rVV10 relaxation of the film that starts from the table's slab in our DFT code (96 atoms): 96 s on 16 vCPUs (Intel Xeon).", "r²SCAN+rVV10 single point of the film that starts from the table's slab in our DFT code (96 atoms): 141 s on 16 vCPUs (Intel Xeon).", "HSE06 band edges of CdSe, at listed points and over the zone, in our DFT code (2 atoms): 10 s on 16 vCPUs (AMD EPYC).", "HSE06 band edges of Cu₃VS₄, at listed points and over the zone, in our DFT code (8 atoms): 15 s on 16 vCPUs (Intel Xeon)."]}